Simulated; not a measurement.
{"property": "segregation of a dopant, solute or vacancy to a planar fault", "host": "Si", "host_structure": "diamond-cubic", "fault": "extrinsic stacking fault on (1 1 1)", "guest": "In on a site of Si, neutral, with its carrier, as in a heavily doped crystal", "series": ["Guests on sites of Si at the extrinsic stacking fault on (1 1 1) in diamond-cubic Si"], "definition": "A segregation energy is that of the cell with the guest at a site, less that with it at the reference, 14.5 Å from the fault's middle. A negative one means that the fault binds the guest. The record is for this charge alone, which needn't be the stable one. The dopant's carrier stays in the cell, at 2.1×10²⁰ per cm³, so a shallow one stands for a heavily doped crystal, and not for a lone neutral dopant.", "method": "r²SCAN in VASP 6.6.1, with plane waves and PAW, in a fixed periodic cell of 240 sites, in which the faults lie 31 Å apart and the guest 13.3 Å from its images. The learned potential PET-MAD, which knows no charge, relaxed 24 starts, with the guest or its neighbours pushed off each site. r²SCAN relaxed every atom, from each ideal site, shaken and without symmetry. It took the PAW files Si and In_d, and our own optimiser moved the atoms. Any Bader charges are critic2's, on VASP's grid, and any moments are within the PAW spheres. The plane waves had a cutoff of 350 eV, with Gaussian smearing of 0.05 eV, and energies are taken to zero width. It was relaxed on 3×3×1 k-points, and its energy is on 5×5×2. Each final structure was run with and without spin, on the coarser mesh, unless it had closed shells and a gap of over 0.4 eV, and the lower state kept. HSE06 and PBEsol repeated the main sites as single points on r²SCAN's structures, at 350 and 350 eV. The structures were scaled by 0.999 for PBEsol, which brings the pure host to that functional's own volume. HSE06 began from r²SCAN's spin, at the one k-point (¼, ¼, ¼) and with a coarser grid for the orbitals, and its energies add r²SCAN's change from those to its own mesh and grid. There is no spin–orbit coupling, and no vibration or temperature. Neighbours are listed out to 2.87 Å, or to 1.22 times the nearest one's distance if that is more. The clean fault's and the perfect crystal's values are from smaller cells, with their own meshes and cutoffs.", "known_errors": "No segregation energy has been checked against a measurement. Wider or longer cells moved ten guests' energies by 0.003 eV (3%) on average, and at most by 0.019. A search with about three times the starts, and harder shakes, changed one of 32 cases drawn at random by over 0.01 eV: an interstitial H, by 0.08. None of those guests had a lone pair. Any checks and tests that are quoted were made in another program, our DFT code, on like cells. On 33 cases in semiconductors, the two programs' segregation energies differed on average by 0.005 eV (2%) in r²SCAN and 0.004 (2%) in HSE06, and at most by 0.04 of 1.5 eV.", "doubts": ["Some of these results are doubtful; see the notes after them."], "segregation_energy_on_the_site_nearest_the_fault's_middle_eV": {"r2SCAN": -0.092, "HSE06": -0.094, "PBEsol": -0.085}, "agreement": "The methods agree on the sign. They span 0.009, or 10% of their mean size.", "lowest_site_near_the_fault": {"height_ang": -1.96, "segregation_energy_eV": {"r2SCAN": -0.126, "HSE06": -0.125, "PBEsol": -0.114}}, "sites": [{"height_ang": -1.18, "segregation_energy_eV": {"r2SCAN": -0.092, "HSE06": -0.094, "PBEsol": -0.085}, "r2SCAN": {"without_the_guest": {"stacking": "cubic", "neighbours_ang": "4 Si at 2.355"}, "neighbours_ang": "1 Si at 2.504, 3 Si at 2.532", "move_off_the_site_ang": 0.01, "bader_charge_e": 0.3, "segregation_on_the_coarser_mesh_eV": -0.083}}, {"height_ang": -1.96, "segregation_energy_eV": {"r2SCAN": -0.126, "HSE06": -0.125, "PBEsol": -0.114}, "r2SCAN": {"without_the_guest": {"stacking": "hexagonal", "neighbours_ang": "3 Si at 2.356, 1 Si at 2.374"}, "neighbours_ang": "1 Si at 2.521, 3 Si at 2.528", "move_off_the_site_ang": 0.03, "bader_charge_e": 0.2, "segregation_on_the_coarser_mesh_eV": -0.116}}, {"height_ang": -4.34, "segregation_energy_eV": {"r2SCAN": -0.119}, "r2SCAN": {"without_the_guest": {"stacking": "hexagonal", "neighbours_ang": "3 Si at 2.357, 1 Si at 2.374"}, "neighbours_ang": "1 Si at 2.522, 3 Si at 2.528", "move_off_the_site_ang": 0.02, "bader_charge_e": 0.2, "segregation_on_the_coarser_mesh_eV": -0.109}}, {"height_ang": -5.13, "segregation_energy_eV": {"r2SCAN": -0.086}, "r2SCAN": {"without_the_guest": {"stacking": "cubic", "neighbours_ang": "4 Si at 2.356"}, "neighbours_ang": "1 Si at 2.507, 3 Si at 2.533", "move_off_the_site_ang": 0.02, "bader_charge_e": 0.3, "segregation_on_the_coarser_mesh_eV": -0.078}}, {"height_ang": -13.76, "segregation_energy_eV": {"r2SCAN": -0.001}, "r2SCAN": {"without_the_guest": {"stacking": "cubic", "neighbours_ang": "4 Si at 2.355"}, "neighbours_ang": "1 Si at 2.514, 3 Si at 2.524", "move_off_the_site_ang": 0.01, "bader_charge_e": 0.2, "segregation_on_the_coarser_mesh_eV": -0.001}}, {"height_ang": 14.54, "role": "the reference", "stands_at_eV": 0.0, "r2SCAN": {"without_the_guest": {"stacking": "cubic", "neighbours_ang": "4 Si at 2.355"}, "neighbours_ang": "1 Si at 2.513, 3 Si at 2.523", "move_off_the_site_ang": 0.01, "bader_charge_e": 0.2}}], "relaxation_volume_at_the_reference_from_the_cell's_pressure_r2SCAN_ang3": 11.4, "clean_fault_r2SCAN": {"energy_mJ_per_m2": 42.3, "expansion_along_the_normal_ang": 0.036, "volume_for_each_site_ang3": 20.15}, "perfect_crystal_r2SCAN": {"space_group": "Fd-3m (227)", "unstrained_cell_to_which_the_indices_refer": {"a_ang": 5.44, "b_ang": 5.44, "c_ang": 5.44, "alpha": 90.0, "beta": 90.0, "gamma": 90.0}, "bulk_modulus_at_fixed_shape_and_sites_GPa": 98, "unstrained_gap_on_its_own_denser_mesh_eV": 0.78}, "structures_r2SCAN": {"about": "The atoms are those nearest the guest, in Å from it, with z along the fault's normal.", "cell_ang": [[11.54, -6.663, 0.0], [0.0, 13.325, 0.0], [0.0, 0.0, 31.444]], "at_a_height_of_-1.18_ang": ["In 0.000 0.000 0.000", "Si 0.000 0.000 2.504", "Si -2.061 -1.190 -0.864", "Si 2.061 -1.190 -0.864", "Si 0.000 2.380 -0.864", "Si 1.932 3.365 -0.008", "Si 3.880 -0.009 -0.009", "Si -1.948 -3.356 -0.008", "Si 1.948 -3.356 -0.008", "Si -3.880 -0.009 -0.008", "Si -1.932 3.365 -0.008", "Si 1.933 1.116 3.186", "Si 0.000 -2.232 3.185", "Si -1.933 1.116 3.186", "Si 1.951 -1.127 -3.201", "Si -1.952 -1.126 -3.201", "Si 0.000 2.254 -3.201", "Si 0.000 0.000 -3.939"], "at_the_reference": ["In 0.000 0.000 0.000", "Si 0.000 0.000 2.513", "Si 2.054 1.186 -0.860", "Si 0.000 -2.372 -0.860", "Si -2.055 1.186 -0.860", "Si 1.949 3.356 -0.017", "Si 3.881 0.011 -0.017", "Si -1.932 -3.366 -0.017", "Si 1.932 -3.366 -0.016", "Si -3.881 0.011 -0.017", "Si -1.950 3.356 -0.017", "Si -1.935 -1.117 3.177", "Si 1.934 -1.117 3.177", "Si 0.000 2.234 3.177", "Si 1.953 1.129 -3.184", "Si 0.000 -2.255 -3.184", "Si -1.954 1.128 -3.184"]}, "notes_on_the_results": {"doubts": ["In HSE06 a structure had a closed gap at its one k-point."]}, "run_times": ["r²SCAN relaxation of the perfect crystal, in VASP (2 atoms): 40 s on 16 vCPUs (AMD EPYC).", "r²SCAN relaxation of a fault, with single points of it and of the perfect crystal, in VASP (20 atoms): 206 s on 32 vCPUs (AMD EPYC).", "a search of a guest's sites and forms on the learned potential PET-MAD (240 atoms): 98 s on 16 vCPUs (Intel Xeon).", "r²SCAN runs of the wide cell without a guest, in VASP, 2 runs (240 atoms): 2,799 to 6,379 s each on 32 vCPUs (AMD EPYC).", "r²SCAN relaxation and single point of a guest at one site, in VASP, 6 runs (240 atoms): 10,378 to 17,650 s each on 32 vCPUs (AMD EPYC).", "HSE06 single points on r²SCAN's structures, in VASP, 3 runs (240 atoms): 1,982 to 2,420 s each on 32 vCPUs (AMD EPYC).", "PBEsol search for the perfect crystal's volume, in VASP (2 atoms): 10 s on 16 vCPUs (Intel Xeon).", "PBEsol single points on r²SCAN's structures, in VASP, 3 runs (240 atoms): 6,362 to 7,447 s each on 32 vCPUs (AMD EPYC)."]}